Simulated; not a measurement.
{"subject": "Segregation of Pt to the Σ13 (510)[001] symmetric tilt boundary of Mo (bcc)", "series": ["Guests at the Σ13 (510)[001] symmetric tilt boundary of Mo (bcc), in which the guest changes", "Pt at the grain boundaries of Mo (bcc), in which the boundary changes", "Pt at the Σ13 (510)[001] symmetric tilt boundary of bcc metals, in which the host changes"], "method": "Plane-wave PAW r²SCAN, at a cutoff of 570 eV, with no spin–orbit coupling, zero-point energy or entropy. The periodic cell has 126 sites and one guest for every 0.76 nm² of the boundary, 9.3 Å from its images. Its size is fixed, and its second boundary, whose atoms are held, is 13.2 Å away. The learned potential PET-MAD proposed forms at the boundary from 22 starts. r²SCAN relaxed 6 of those forms, mostly the likeliest to be lowest. The perfect crystal, in a cell of 128 sites, was searched likewise. The starts had the guest both on sites and in holes, and an atom that it replaces goes to the perfect crystal. A guest beside a vacancy wasn't tried, and a large one may lie lower there. Relaxations ran to 0.015 eV/Å, looser than the program's default, on 6 k-points with a Gaussian smearing of 0.25 eV. Each energy is a single point on 30 k-points, at a smearing of 0.15 eV, with a search for lower electronic states, extrapolated to no smearing. In those the program solves a few k-points and interpolates to the rest, which isn't its default, and the search's trials take a coarser mesh. The other cells' meshes are about as dense. The other methods are such single points on r²SCAN's lowest structures, scaled to their own volume of Mo: PBEsol (330 eV, lengths × 0.9932) and RPBE (330 eV, lengths × 1.008). Neighbours are an element's atoms up to 1.25 times as far as its nearest. A segregation energy is a form's energy less that of the guest's lowest form in the perfect crystal, so a negative one means that the boundary binds it. Whether the guest would dissolve or precipitate isn't tested.", "known_errors": "In our tests on 14 cases in metals, twice the area moved the lowest segregation energy by 0.04 eV on average (6% of the mean size, and at most 0.20 eV), and the change in the work of separation by 0.05 eV on average (5% of the mean size, and at most 0.39 eV). Harder searches on other potentials found a form over 0.05 eV lower, in the bulk or at the boundary, in none of 40 random cases, and on the faces in 1 of 40.", "lab_check": "This sort missed its lab check, of segregation energies in metals. Differences between guests' enthalpies in one metal were off by 0.43 eV, or 139% of their measured size. The median of three of our higher-energy boundaries stood for a polycrystal. Ours is the lowest site's energy at 0 K, while a measurement is made hot, and averages over many sites.", "clean_boundary": {"method": "r²SCAN", "crystal": "bcc", "sigma": 13, "disorientation_deg": 22.62, "energy_J_m2": 1.951, "excess_volume_A": 0.21, "work_of_separation_J_m2": 4.9, "roomiest_hole_radius_A": 2.31, "roomiest_hole_radius_in_the_bulk_A": 1.76, "repeat_in_coincidence_cells": 1, "found_by": "A search of 3,068 trials on interatomic potentials, ranked by the learned PET-MAD, varied the grains' slide, the boundary's number of atoms and its repeat, at the crystal's composition. r²SCAN relaxed the lowest candidates, and this is the lowest of those that ended soundly, or the simplest that ties with it."}, "in_the_perfect_crystal": [{"form": "in place of Mo", "r²SCAN": {"site_without_the_guest": {"neighbours": "14 Mo at a mean 2.91 Å", "Voronoi_volume_A3": 15.6}, "guest_to_neighbours_A": {"Mo": [2.78, 2.78, 2.78, 2.78, 2.78, 2.78, 2.78, 2.79, 3.1, 3.1, 3.1, 3.1, 3.1, 3.1]}, "guest_Voronoi_volume_A3": 16.1, "largest_move_of_the_host_A": 0.06, "guest_Bader_charge_e": -1.36}}], "at_the_boundary": [{"form": "in place of Mo, on the plane (the roomiest site)", "such_places_per_nm2": 3.95, "r²SCAN": {"site_without_the_guest": {"neighbours": "15 Mo at a mean 3.09 Å", "Voronoi_volume_A3": 18.9}, "guest_to_neighbours_A": {"Mo": [2.86, 2.87, 2.87, 2.88, 3.02, 3.02, 3.06, 3.06, 3.07, 3.07, 3.08, 3.1, 3.4]}, "guest_Voronoi_volume_A3": 19.1, "largest_move_of_the_host_A": 0.07, "guest_Bader_charge_e": -1.15, "segregation_energy_eV": -1.01}}, {"form": "in place of Mo, 1.3 Å from the plane", "such_places_per_nm2": 7.9, "r²SCAN": {"site_without_the_guest": {"neighbours": "10 Mo at a mean 2.78 Å", "Voronoi_volume_A3": 16.1}, "guest_to_neighbours_A": {"Mo": [2.57, 2.65, 2.65, 2.66, 2.66, 2.78, 2.78, 2.86, 3.1, 3.12, 3.17]}, "guest_Voronoi_volume_A3": 16.1, "largest_move_of_the_host_A": 0.08, "guest_Bader_charge_e": -1.36, "segregation_energy_eV": -0.99}}, {"form": "in place of Mo, 2.2 Å from the plane", "such_places_per_nm2": 7.9, "r²SCAN": {"site_without_the_guest": {"neighbours": "12 Mo at a mean 2.89 Å", "Voronoi_volume_A3": 16.5}, "guest_off_that_site_A": 0.31, "guest_to_neighbours_A": {"Mo": [2.69, 2.7, 2.71, 2.72, 2.73, 2.83, 2.84, 3.05, 3.06, 3.11, 3.12, 3.34]}, "guest_Voronoi_volume_A3": 16.9, "largest_move_of_the_host_A": 0.18, "guest_Bader_charge_e": -1.32, "segregation_energy_eV": -0.87}}, {"form": "in place of Mo, on the plane (the tightest site)", "such_places_per_nm2": 3.95, "r²SCAN": {"site_without_the_guest": {"neighbours": "13 Mo at a mean 2.84 Å", "Voronoi_volume_A3": 15.0}, "guest_to_neighbours_A": {"Mo": [2.69, 2.69, 2.69, 2.69, 2.77, 2.77, 2.78, 2.78, 2.93, 2.93, 3.07, 3.14, 3.14]}, "guest_Voronoi_volume_A3": 15.5, "largest_move_of_the_host_A": 0.09, "guest_Bader_charge_e": -1.39, "segregation_energy_eV": -0.45}}, {"form": "interstitial, on the plane", "such_places_per_nm2": 3.95, "r²SCAN": {"nearest_site_of_the_clean_cell_A": 2.28, "guest_to_neighbours_A": {"Mo": [2.55, 2.55, 2.55, 2.55, 2.55, 2.55, 2.59, 2.59, 2.99]}, "guest_Voronoi_volume_A3": 13.9, "largest_move_of_the_host_A": 0.28, "guest_Bader_charge_e": -1.52, "segregation_energy_eV": -0.26}}, {"form": "interstitial, on the plane", "such_places_per_nm2": 3.95, "r²SCAN": {"nearest_site_of_the_clean_cell_A": 1.97, "guest_to_neighbours_A": {"Mo": [2.48, 2.48, 2.56, 2.56, 2.78, 2.78, 2.79, 2.79]}, "guest_Voronoi_volume_A3": 15.6, "largest_move_of_the_host_A": 0.66, "guest_Bader_charge_e": -1.43, "segregation_energy_eV": -0.23}}], "lowest_form": {"segregation_energy_eV": {"r²SCAN": -1.01, "PBEsol": -0.99, "RPBE": -1.0}, "agreement": "The methods agree on the sign. In r²SCAN, PBEsol and RPBE the boundary binds the guest. They span 0.02 eV, or 2% of the largest."}, "cohesion": {"method": "The cell is parted at the weakest cut that was found for the clean boundary (others may be as weak) by 13 Å of vacuum, with a dipole correction, and relaxed. The change in the work of separation is the guest's energy on the faces less that in its lowest form at the boundary (Rice and Wang's measure), so a positive one strengthens it and a negative one embrittles it. This is ideal brittle parting, with no plasticity, and it matters only as far as the guest gathers there. r²SCAN relaxed 3 of the potential's forms on the faces.", "lab_check": "This sort passed its lab check, of the sign of a guest's effect on cohesion in metals. Most of those measurements are loose, and the size of the change is unchecked.", "with_the_guest_in_its_lowest_form_on_or_just_under_either_face": {"form": "in place of Mo, 0.6 Å beneath the outermost plane of a face, though open to the vacuum", "r²SCAN": {"site_without_the_guest": {"neighbours": "9 Mo at a mean 2.90 Å"}, "guest_to_neighbours_A": {"Mo": [2.66, 2.66, 2.68, 2.68, 2.98, 3.05, 3.05, 3.08, 3.09]}, "largest_move_of_the_host_A": 0.15, "guest_Bader_charge_e": -1.16, "change_in_work_function_eV": 0.08, "segregation_energy_eV": -2.09}, "change_in_work_of_separation_eV_per_guest": {"r²SCAN": -1.08, "PBEsol": -0.99, "RPBE": -0.99}, "at_this_coverage": {"r²SCAN": {"J_m2": -0.23, "percent_of_the_clean_work": -4.7}}, "agreement": "The methods agree on the sign. In r²SCAN, PBEsol and RPBE it lowers the work of separation of the boundary. They span 0.09 eV, or 8% of the largest."}, "with_the_guest_left_where_that_cut_finds_it": "the same form"}, "structure": {"about": "The lowest form at the boundary, relaxed in r²SCAN, in Å, from the guest outwards. The boundary is normal to z.", "cell": [[4.726, 8.033, 0.0], [-4.726, 8.033, 0.0], [0.0, 0.0, 26.383]], "atoms": "Pt 0.00 0.00 0.00; Mo 1.56 0.88 -2.23; Mo 1.57 0.88 2.23; Mo -1.57 0.88 2.23; Mo -1.59 0.88 -2.23; Mo -0.02 2.74 -1.26; Mo 0.00 2.74 1.26; Mo 1.57 -2.07 -1.62; Mo 1.57 -2.07 1.62; Mo -1.58 -2.07 1.62; Mo -1.58 -2.07 -1.62; Mo 3.07 -0.28 0.00; Mo -3.09 -0.28 0.00; Mo -0.01 -3.40 0.00; Mo -0.01 -0.90 -3.50; Mo 0.00 -0.90 3.50; Mo -0.01 2.17 -4.18; Mo 0.00 2.17 4.18; Mo 3.14 -0.89 -3.47; Mo 3.15 -0.89 3.47; Mo -3.16 -0.89 3.47; Mo -3.16 -0.89 -3.46; Mo 1.58 4.59 0.00; Mo -1.59 4.60 0.00; Mo -0.01 -3.97 -2.98; Mo 0.00 -3.97 2.98; Mo 1.56 4.05 -2.98; Mo 1.57 4.05 2.98; Mo -1.57 4.05 2.98; Mo -1.58 4.05 -2.97; Mo 1.57 0.34 -5.34; Mo 1.57 0.34 5.35; Mo -1.58 0.35 5.35; Mo -1.59 0.34 -5.35; Mo 1.56 -5.29 -1.26; Mo -1.58 -5.29 1.27; Mo 1.58 -5.29 1.27; Mo 3.15 2.18 -4.18; Mo -1.60 -5.29 -1.27; Mo 3.15 2.18 4.18; Mo -3.16 2.18 4.18; Mo -3.17 2.18 -4.18; Mo 1.57 -2.74 -4.75; Mo 1.57 -2.73 4.75; Mo -1.59 -2.74 -4.75; Mo -1.58 -2.73 4.75; Mo -0.01 5.95 -1.60; Mo 0.00 5.95 1.60; Mo -0.01 -1.51 -6.60; Mo 0.00 -1.51 6.60; Mo 1.56 3.44 -5.99; Mo 1.57 3.44 5.99; Mo -1.58 3.44 5.99; Mo -1.58 3.44 -5.99; Mo -0.01 5.30 -4.74; Mo 0.00 5.30 4.74; Mo -0.01 1.58 -7.21; Mo 0.00 1.58 7.21; Mo 3.14 -1.51 -6.60; Mo -0.01 -7.14 -2.20; Mo 0.00 -7.14 2.20; Mo 3.15 -1.51 6.60; Mo -3.16 -1.51 6.60; Mo -3.16 -1.51 -6.60; Mo -0.01 -4.60 -5.99; Mo 0.00 -4.60 5.99; Mo 3.14 1.57 -7.21; Mo 3.15 1.57 7.21; Mo -3.15 1.57 7.21; Mo -3.16 1.57 -7.20; Mo 1.57 -0.29 -8.46; Mo 1.57 -0.29 8.46; Mo -1.58 -0.29 -8.46; Mo -1.58 -0.29 8.46; Mo 1.57 -3.36 -7.87; Mo -1.59 -3.36 -7.86; Mo 1.57 -3.36 7.87; Mo -1.58 -3.36 7.87; Mo -0.01 4.67 -7.87; Mo 0.00 4.67 7.87; Mo -0.01 -7.69 -5.33; Mo 0.00 -7.69 5.34; Mo 1.57 2.84 -9.02; Mo 1.57 2.84 9.02; Mo -1.58 2.84 -9.02; Mo -1.58 2.84 9.02; Mo -0.01 -2.14 -9.74; Mo -0.01 -2.13 9.74; Mo -0.01 0.95 -10.22; Mo -0.01 0.95 10.22; Mo -0.01 -5.20 -9.02; Mo 0.00 -5.20 9.02; Mo 3.14 -2.13 -9.74; Mo 3.15 -2.13 9.74; Mo -3.16 -2.13 -9.74; Mo -3.16 -2.13 9.74; Mo 3.14 0.95 -10.22; Mo 3.15 0.95 10.22; Mo -3.16 0.95 -10.22; Mo -3.16 0.95 10.22; Mo -0.01 7.75 -8.45; Mo 0.00 7.74 8.45; Mo 1.57 -0.93 -11.58; Mo 1.57 -0.93 11.59; Mo -1.58 -0.93 -11.58; Mo -1.58 -0.93 11.59; Mo -0.01 4.12 -11.00; Mo -0.01 4.12 11.00; Mo 1.57 -3.91 -11.00; Mo -1.58 -3.91 -11.00; Mo 1.57 -3.91 11.00; Mo -1.58 -3.91 11.00; Mo 1.57 2.27 -11.92; Mo 1.57 2.27 11.92; Mo -1.58 2.27 -11.92; Mo -1.58 2.27 11.92; Mo -0.01 0.43 -13.19; Mo -0.01 -5.77 -11.92; Mo -0.01 -5.77 11.92; Mo -0.01 -2.72 -13.19; Mo 3.14 0.43 -13.19; Mo -3.16 0.43 -13.19; Mo -0.01 7.10 -11.58; Mo -0.01 7.10 11.59; Mo 1.57 5.31 -13.19; Mo -1.58 5.31 -13.19"}, "run_times": ["relaxations with the learned potential PET-MAD, which propose the guest's sites, 3 runs (126 to 128 atoms): 76 to 104 s each on 16 vCPUs (AMD EPYC, Intel Xeon).", "r²SCAN relaxation, 4 runs (128 to 129 atoms): 215 to 1,170 s each on 8 vCPUs (AMD EPYC, Intel Xeon).", "r²SCAN single point, with a search for lower electronic states, in the DFT code, 2 runs (128 atoms): 343 to 772 s each on 16 vCPUs (AMD EPYC).", "PBEsol stresses of the perfect crystal, for its lattice, in the DFT code (1 atoms): 5 s on 16 vCPUs (AMD EPYC).", "PBEsol single point, with a search for lower electronic states, in the DFT code, 6 runs (126 to 128 atoms): 21 to 36 s each on one H100.", "RPBE stresses of the perfect crystal, for its lattice, in the DFT code (1 atoms): 4 s on 16 vCPUs (AMD EPYC).", "RPBE single point, with a search for lower electronic states, in the DFT code, 6 runs (126 to 128 atoms): 15 to 44 s each on one H100.", "r²SCAN relaxation, 9 runs (126 to 127 atoms): 226 to 849 s each on 16 vCPUs (AMD EPYC, Intel Xeon).", "r²SCAN single point, with a search for lower electronic states, in the DFT code, 2 runs (126 atoms): 49 to 81 s each on one H200.", "r²SCAN single point, with a search for lower electronic states, in the DFT code, 8 runs (126 to 127 atoms): 58 to 92 s each on one H100.", "r²SCAN relaxation (126 atoms): 17 s on one H200.", "r²SCAN relaxation, 4 runs (126 to 127 atoms): 19 to 25 s each on one H100."]}